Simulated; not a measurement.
{"property": "how strain changes a point defect's energies", "host": "4H-SiC", "formula": "SiC", "defect": "an interstitial H paired with an interstitial H", "symbol": "H_i–H_i", "method": "Plane-wave PAW DFT, in a supercell of 160 sites with one k-point away from Γ, Gaussian smearing of 0.01 eV and no symmetry, at 0 K and without vibrations, dispersion or spin–orbit coupling. Each charge starts from its own lowest site, structure and spin, which a search of many sites, rebonded shapes and random moves had found in r²SCAN and HSE06, without strain and with an older build. HSE06 relaxed the atoms to 0.005 eV/Å without strain, and to 0.01 at each strain of the series. DD-r²SCAN and r²SCAN each moved the atoms again, without strain. Each method has its own lattice and elastic constants, and its cutoff's middle is 510 eV in HSE06, 570 eV in DD-r²SCAN and 570 eV in r²SCAN. DD-r²SCAN is a dielectric-dependent global hybrid on r²SCAN, whose 15.1% of exact exchange is the inverse of r²SCAN's optical permittivity. G₀W₀ gives only the slope of the host's gap, on r²SCAN's orbitals and lattice and among 6×6×2 k-points. Each relaxed cell was searched for lower electronic states. A strained one starts from the unstrained structure and magnetic order, so another form may come lower under strain. Dipoles come from the stress less the perfect supercell's, averaged over the defect's own symmetry. Charged formation energies have Kumagai and Oba's correction, with r²SCAN's static permittivity and its slope in the strain. Their dipoles take the band edge's own slope, in place of the program's estimated offset.", "known_error": "Against measurements, and as a share of their mean size, HSE06 missed the volumes of 12 dopants in Si, Ge, GaAs and diamond by 20% on average, the pressure shifts of 16 levels in Si, Ge, GaAs and InP by 19%, and the traceless dipoles of 6 defects in Si and diamond by 26%, with every clear sign right. Most of those levels' shifts are largely the band's own. No other host was checked, and so no oxide or nitride.", "definitions": "Strain and stress are positive in tension. The conventional cell's a lies along x and its b in the plane of x and y, and tensors are listed as xx, yy, zz, yz, xz and xy. The elastic dipole is minus the formation energy's slope in the strain, with the atoms' chemical potentials fixed. The relaxation volume is that energy's slope in the pressure, where 1 Å³ is 6.24 meV/GPa. It's the crystal's change of volume at a fixed number of sites. An atom's listed neighbours are only its nearest, and may leave out bonds that are over about a tenth longer. A charged defect's values depend on where its electrons go, and have the Fermi level tied to the valence band's top unless they name the conduction band. Where a strain splits either edge, dipoles and slopes take its mean, while the series takes the highest valence state and the lowest conduction one. Under biaxial strain the crystal is a film on the named plane with a free face, and under uniaxial stress a bar along the named direction with free sides, both by linear elasticity. Slopes are for the printed orientation under each equivalent plane or direction. The series takes at each sign the one that lowers the energy most, as if the defect could turn. Each charge is oriented and turned by itself, so the difference of two charges' printed slopes needn't be a level's. The values hold only for the printed form and its copies under the host's symmetry. Any form on an unlike site or along an unlike bond (basal instead of along c, or the reverse) wasn't strained, though it can lie close in energy and have slopes of the other sign.", "notes": ["At the charge +2: In the search this pair lay above its separated parts at every Fermi level, so it isn't bound, and would last only while they can't move.", "At the charge -2: In the search this pair lay above its separated parts at every Fermi level, so it isn't bound, and would last only while they can't move."], "host_crystal": {"space_group": "P6_3mc", "a_b_c_Å": {"HSE06": [3.073, 3.073, 10.056], "DD-r²SCAN": [3.069, 3.069, 10.048], "r²SCAN": [3.078, 3.078, 10.077]}, "volume_per_atom_Å3": {"HSE06": 10.28, "DD-r²SCAN": 10.25, "r²SCAN": 10.33}, "bulk_modulus_GPa": {"HSE06": 232, "DD-r²SCAN": 235, "r²SCAN": 227}, "elastic_constants_in_HSE06_GPa": {"C11": 528, "C12": 115, "C13": 57, "C33": 577, "C44": 171, "C66": 207}, "band_gap_eV": {"HSE06": 3.15, "DD-r²SCAN": 3.51, "r²SCAN": 2.61}, "gap_under_pressure_meV_per_GPa": {"HSE06": 2.3, "DD-r²SCAN": 3.0, "r²SCAN": 2.3, "G₀W₀": 4.4}, "dipole_to_add_per_unit_charge_for_the_conduction_band_in_HSE06_eV": [-2.6, -2.6, 6.8, 0.0, 0.0, 0.0]}, "states": [{"charge": 2, "net_spin_μB": 0, "structure_in_HSE06": {"point_group_within_0.1_Å": "m", "in_words": "One H lies between the sites, with 1 C at 1.08 Å. One H lies between the sites, with 1 C at 1.12 Å. One Si lies between the sites, with 3 C at 1.80 to 1.92 Å, 2 H at 1.92 to 1.95 Å and 1 C at 2.08 Å. A site of Si, which in the perfect crystal has 4 neighbours at a mean 1.88 Å, is empty, with 4 C at 1.91 to 2.07 Å from its middle.", "nearest_atoms_Å": ["H 0.93 -0.52 0.28", "Si -0.28 0.16 -1.05", "H -0.44 0.24 0.89", "C -0.22 0.12 1.95", "C 1.36 -0.79 -0.71", "C -0.20 1.95 -0.82", "C -1.79 -0.80 -0.82", "C -0.22 0.13 -3.13"]}, "Bader_charges_and_volumes_in_HSE06": "H -0.09 e and 3.4 Å³; H +0.15 e and 2.6 Å³; Si +2.86 e and 4.1 Å³; the perfect host's C -2.86 e and 16.3 Å³; the perfect host's Si +2.86 e and 4.3 Å³", "elastic_dipole_eV": {"HSE06": [12.0, 12.4, 2.9, -0.7, 1.2, 0.4], "DD-r²SCAN": [12.0, 12.4, 3.0, -0.7, 1.2, 0.4], "r²SCAN": [12.2, 12.6, 3.2, -0.7, 1.3, 0.3]}, "relaxation_volume_Å3": {"HSE06": 6.2, "DD-r²SCAN": 6.2, "r²SCAN": 6.5}, "relaxation_volume_with_the_Fermi_level_at_the_conduction_band_Å3": {"HSE06": 7.0, "DD-r²SCAN": 7.1, "r²SCAN": 7.3}, "slopes_of_the_formation_energy": {"meV_per_%_of_biaxial_strain": {"(0 0 1)": {"HSE06": -238, "DD-r²SCAN": -238, "r²SCAN": -242}}, "meV_per_%_of_strain_under_uniaxial_stress": {"[1 0 0], [0 1 0]": {"HSE06": -92, "DD-r²SCAN": -92, "r²SCAN": -94}, "[1 1 0]": {"HSE06": -100, "DD-r²SCAN": -100, "r²SCAN": -101}}}}, {"charge": 0, "net_spin_μB": 0, "structure_in_HSE06": {"point_group_within_0.1_Å": "3m", "in_words": "One H lies between the sites, with 1 H at 0.75 Å, 3 Si at 1.84 to 1.85 Å and 3 C at 2.06 to 2.07 Å. One H lies between the sites, with 1 H at 0.75 Å, 3 C at 1.96 to 1.97 Å and 6 Si at 2.12 to 2.29 Å.", "nearest_atoms_Å": ["H 0.00 -0.01 -0.37", "H 0.00 0.01 0.37", "Si 1.57 0.90 -0.75", "Si 0.00 -1.81 -0.75", "Si -1.57 0.90 -0.75", "C -1.56 0.90 1.16", "C 1.56 0.90 1.16", "C 0.00 -1.80 1.16", "C 1.56 -0.90 -1.38", "C 0.00 1.80 -1.38", "C -1.56 -0.90 -1.38", "Si 0.00 1.79 1.78", "Si 1.55 -0.90 1.78", "Si -1.55 -0.90 1.78"]}, "Bader_charges_and_volumes_in_HSE06": "H -0.24 e and 2.7 Å³; H +0.10 e and 2.2 Å³", "elastic_dipole_eV": {"HSE06": [7.0, 7.0, 5.2, 0.0, 0.0, 0.0], "DD-r²SCAN": [7.2, 7.2, 5.5, 0.0, 0.0, 0.0], "r²SCAN": [7.1, 7.1, 5.4, 0.0, 0.0, 0.0]}, "relaxation_volume_Å3": {"HSE06": 4.4, "DD-r²SCAN": 4.5, "r²SCAN": 4.6}, "slopes_of_the_formation_energy": {"meV_per_%_of_biaxial_strain": {"(0 0 1)": {"HSE06": -130, "DD-r²SCAN": -133, "r²SCAN": -132}}, "meV_per_%_of_strain_under_uniaxial_stress": {"[1 0 0], [1 1 0], [0 1 0]": {"HSE06": -51, "DD-r²SCAN": -53, "r²SCAN": -53}}}}, {"charge": -2, "net_spin_μB": 0, "structure_in_HSE06": {"point_group_within_0.1_Å": "1", "in_words": "One H lies between the sites, with 4 Si at 1.77 to 1.83 Å. One H lies between the sites, with 3 Si at 1.75 to 1.78 Å.", "nearest_atoms_Å": ["H -0.77 1.34 1.28", "H 0.77 -1.34 -1.28", "Si 2.20 -0.50 -1.85", "Si 0.77 -2.99 -1.86", "Si -0.77 1.33 3.05", "Si -0.69 -0.50 -1.87", "Si -0.77 3.03 0.66", "Si -2.26 0.48 0.66", "Si 0.71 0.47 0.66"]}, "Bader_charges_and_volumes_in_HSE06": "H -0.74 e and 4.3 Å³; H -0.72 e and 4.5 Å³", "elastic_dipole_eV": {"HSE06": [4.1, 4.1, 15.8, 0.1, 0.0, -0.5], "DD-r²SCAN": [4.2, 4.2, 16.2, 0.1, -0.1, -0.5], "r²SCAN": [3.9, 3.9, 15.8, 0.1, -0.1, -0.5]}, "relaxation_volume_Å3": {"HSE06": 5.5, "DD-r²SCAN": 5.6, "r²SCAN": 5.6}, "relaxation_volume_with_the_Fermi_level_at_the_conduction_band_Å3": {"HSE06": 4.8, "DD-r²SCAN": 4.7, "r²SCAN": 4.9}, "slopes_of_the_formation_energy": {"meV_per_%_of_biaxial_strain": {"(0 0 1)": {"HSE06": -51, "DD-r²SCAN": -54, "r²SCAN": -49}}, "meV_per_%_of_strain_under_uniaxial_stress": {"[1 0 0]": {"HSE06": -20, "DD-r²SCAN": -22, "r²SCAN": -20}, "[1 1 0]": {"HSE06": -15, "DD-r²SCAN": -17, "r²SCAN": -14}, "[0 1 0]": {"HSE06": -25, "DD-r²SCAN": -27, "r²SCAN": -25}}}}], "levels": [{"transition": "(+2/0)", "above_the_valence_band_eV": {"HSE06": 0.79, "DD-r²SCAN": 0.93, "r²SCAN": 0.43}, "growth_of_its_distance_from_the_valence_band_meV_per_GPa": {"HSE06": -6, "DD-r²SCAN": -5, "r²SCAN": -6}, "growth_of_its_distance_from_the_conduction_band_meV_per_GPa": {"HSE06": 8, "DD-r²SCAN": 8, "r²SCAN": 8}}, {"transition": "(0/-2)", "above_the_valence_band_eV": {"HSE06": 2.81, "DD-r²SCAN": 2.9, "r²SCAN": 2.33}, "growth_of_its_distance_from_the_valence_band_meV_per_GPa": {"HSE06": 4, "DD-r²SCAN": 4, "r²SCAN": 3}, "growth_of_its_distance_from_the_conduction_band_meV_per_GPa": {"HSE06": -1, "DD-r²SCAN": -1, "r²SCAN": -1}}], "agreement_of_the_methods": "Each of the defect's volumes and slopes has 3 methods. Of the 16 that aren't close to zero, they agree on every sign, and their range is a median 4% of the largest size. They agree on the order of the charges' volumes.", "series_in_HSE06": {"hydrostatic_pressure": {"volume_change_%": [-1.5, 0.0, 1.5], "pressure_GPa": [3.6, 0.0, -3.38], "band_gap_eV": [3.153, 3.146, 3.138], "charge_+2": {"change_in_formation_energy_meV": [138, 0, -136], "the_same_at_the_conduction_band_meV": [152, 0, -152], "mean_distance_from_H_to_its_1_nearest_C_Å": [1.101, 1.101, 1.102]}, "charge_0": {"change_in_formation_energy_meV": [97, 0, -94], "mean_distance_from_H_to_its_1_nearest_H_Å": [0.747, 0.747, 0.747]}, "charge_-2": {"change_in_formation_energy_meV": [122, 0, -121], "mean_distance_from_H_to_its_4_nearest_Si_Å": [1.798, 1.806, 1.815], "mean_distance_from_H_to_its_3_nearest_Si_Å": [1.754, 1.76, 1.767]}, "(+2/0)_above_the_valence_band_eV": [0.766, 0.806], "(0/-2)_above_the_valence_band_eV": [2.818, 2.806, 2.792]}, "biaxial_strain_on_(0 0 1)": {"strain_%": [-2.0, -1.0, 0.0, 1.0, 2.0], "stress_GPa": [-13.7, -6.58, 0.0, 6.06, 11.62], "volume_change_per_unit_strain": 1.8, "band_gap_eV": [2.986, 3.073, 3.146, 3.145, 3.042], "rise_of_the_valence_top_beyond_its_mean_slope_meV": [13, 3, 0, 64, 161], "charge_+2": {"change_in_formation_energy_meV": [521, 249, 0, -109, -144], "the_same_at_the_conduction_band_meV": [201, 103, 0, -111, -352], "mean_distance_from_H_to_its_1_nearest_C_Å": [1.102, 1.102, 1.101, 1.101, 1.099]}, "charge_0": {"change_in_formation_energy_meV": [263, 131, 0, -129, -256], "mean_distance_from_H_to_its_1_nearest_H_Å": [0.746, 0.747, 0.747, 0.747, 0.748]}, "charge_-2": {"change_in_formation_energy_meV": [51, 40, 0, -186, -450], "mean_distance_from_H_to_its_4_nearest_Si_Å": [1.787, 1.796, 1.806, 1.817, 1.828], "mean_distance_from_H_to_its_3_nearest_Si_Å": [1.737, 1.749, 1.76, 1.772, 1.784]}, "(0/-2)_above_the_valence_band_eV": [2.7, 2.76, 2.806, 2.777, 2.708]}, "uniaxial_stress_along_[1 0 0]_unless_another_is_named": {"strain_%": [-1.0, 0.0, 1.0], "stress_GPa": [-5.12, 0.0, 4.87], "band_gap_eV": [3.04, 3.146, 3.069], "rise_of_the_valence_top_beyond_its_mean_slope_meV": [55, 0, 50], "charge_+2": {"direction": ["[1 0 0]", null, "[1 1 0]"], "change_in_formation_energy_meV": [201, 0, 0], "the_same_at_the_conduction_band_meV": [-11, 0, -154], "mean_distance_from_H_to_its_1_nearest_C_Å": [1.101, 1.101, 1.101]}, "charge_0": {"change_in_formation_energy_meV": [50, 0, -51], "mean_distance_from_H_to_its_1_nearest_H_Å": [0.747, 0.747, 0.747]}, "charge_-2": {"direction": ["[1 1 0]", null, "[0 1 0]"], "change_in_formation_energy_meV": [-97, 0, -128], "mean_distance_from_H_to_its_4_nearest_Si_Å": [1.803, 1.806, 1.811], "mean_distance_from_H_to_its_3_nearest_Si_Å": [1.756, 1.76, 1.766]}, "(0/-2)_above_the_valence_band_eV": [2.732, 2.806, 2.767]}}, "run_times": ["HSE06 relaxation and search for lower states of the perfect supercell, in the DFT code (160 atoms): 21 s on one H100.", "HSE06 relaxation and search for lower states, in the DFT code, 2 runs (162 atoms): 30 to 37 s each on one H200.", "HSE06 relaxations and searches for lower states under strain of the perfect supercell, in the DFT code, 5 runs (160 atoms): 33 to 60 s each on one H200.", "HSE06 relaxations and searches for lower states under strain, in the DFT code, 2 runs (162 atoms): 127 to 133 s each on one H200.", "HSE06 relaxation and search for lower states, in the DFT code (162 atoms): 26 s on one H100.", "HSE06 relaxations and searches for lower states under strain, in the DFT code (162 atoms): 137 s on one H100.", "DD-r²SCAN relaxation and search for lower states of the perfect supercell, in the DFT code (160 atoms): 26 s on one H100.", "DD-r²SCAN relaxation and search for lower states, in the DFT code, 2 runs (162 atoms): 28 to 30 s each on one H200.", "DD-r²SCAN relaxation and search for lower states, in the DFT code (162 atoms): 31 s on one H100.", "r²SCAN relaxation and search for lower states of the perfect supercell, in the DFT code (160 atoms): 89 s on 8 vCPUs (AMD EPYC).", "r²SCAN relaxation and search for lower states, in the DFT code, 3 runs (162 atoms): 58 to 71 s each on 8 vCPUs (AMD EPYC)."]}